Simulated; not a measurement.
{"title": "Ordered monolayers of R–PO(OH)₂ (R = benzyl) on bare monoclinic HfO₂(001)", "method": "Plane-wave PAW DFT in VASP 6.6.1, at 0 K with no vibrations. rev-vdW-DF2 relaxed the structures, and r²SCAN+rVV10, optB88-vdW and BEEF-vdW are single points on those. The three vdW-DFs use VASP's recommended PAW datasets at 500 eV, and r²SCAN+rVV10 harder ones at 600 eV. The single points have real-space projectors, a dipole correction and on a metal a finer mesh of k-points than the relaxations. Smearing is Gaussian, of 0.15 eV on a metal and otherwise 0.03, and energies are extrapolated to none. At each density, rigid molecules with extended chains were packed from random starts, the learned potential PET-MAD-S with D3 relaxed and varied the best of those, and DFT relaxed the lowest few. The free molecule is the lowest of up to four conformers, with its chain extended. A second search on the potential began from the lowest arrangements of the heads and their protons that it had found with ethyl tails.", "known_errors": "This kind of calculation missed our marks against measured monolayers, each of which was compared at its measured density, or else at the one with the lowest energy per molecule. For 33 layers the change of work function was off by 0.5 to 0.6 eV (69 to 87%, by the functional), mostly too negative, which is about as poor as guessing one value. Only 8 of those were measured from a clean face, and there rev-vdW-DF2 was off by 0.4 eV (56%). The tilts of 22 were off by 23° (109%), mostly too large. The thicknesses of 13 were off by 18%, and the densities of 18 by 19%, both mostly too small. The energies are unchecked. A second, harder search of 55 random layers found a packing over 0.1 eV lower for 3 of them, by up to 0.3 eV (16%). It moved their changes of work function, which depend strongly on the packing, by about 0.14 eV (12%) on average, and by up to 1.6 eV. Finer k-points moved 16 layers' energies by at most 0.02 eV (0.3% on average). The layer is a perfect crystal with at most three molecules in its cell, on a flat face. So small a cell can space the heads unevenly, which overstates a layer's crowding. A real layer has disordered chains, domains and pinholes, and may rebuild the face, as thiolates do on Cu, Ag and Au by binding adatoms. The search started from the stated form of the head, with acidic protons free to move, so another form may be lower. No barrier to forming the layer, or to its falling apart, was calculated. The energies leave out the entropy that a gas loses on binding, and any solvent, so they don't by themselves say which density forms. ", "face": {"name": "bare monoclinic HfO₂(001)", "made": "The slab was cut from the bulk crystal, with 4 trilayers, of which the lowest is held. Its back is bare and relaxed. It keeps the lattice constants of r²SCAN+rVV10, and was relaxed again in each layer's own cell.", "reference": "In some cells the clean face takes another form, which in rev-vdW-DF2 lowers its energy by 0.26 eV per nm², and changes its work function by +0.32 eV. The energies and changes of work function all count from that form, whose gain per area and vacuum level are from runs in one such cell."}, "molecule": {"formula": "C₇H₉O₃P", "smiles": "OP(=O)(O)Cc1ccccc1", "R": "benzyl"}, "equation": "R–PO(OH)₂ → RPO₃H* + H*", "notation": "* marks what is on the face, and a negative energy is downhill from the clean face and the gas. The H* is on one of the face's anions. A tilt is from the face's normal, and the thickness runs from the clean face's highest atom to each molecule's highest, both other than H, and is averaged over the cell's molecules. The change of work function is that of the vacuum level over the face, against that under the slab. It leaves out band bending.", "layers": [{"molecules_per_nm²": 3.79, "area_per_molecule_Å²": 26.4, "molecules_in_the_cell": 2, "k_points": "2×3", "energy_of_the_equation_per_molecule_eV": {"rev-vdW-DF2": -3.65, "r²SCAN+rVV10": -4.02, "optB88-vdW": -3.97, "BEEF-vdW": -2.79}, "energy_per_area_in_rev-vdW-DF2_eV_per_nm²": -13.8, "change_of_work_function_eV": {"rev-vdW-DF2": -1.83, "r²SCAN+rVV10": -1.84, "optB88-vdW": -1.84, "BEEF-vdW": -1.79}, "tilt_of_each_tail_degrees": [36, 36], "thickness_Å": 6.3, "each_molecule's_bonds_to_the_face_Å": ["O–Hf 2.19, O–Hf 2.23, O–Hf 2.44", "O–Hf 2.19, O–Hf 2.23, O–Hf 2.44"], "packings_relaxed_with_the_potential": 478, "DFT's_other_packings_above_it_eV_per_molecule": [0.0, 0.11, 0.3], "notes_on_the_results": {"doubts": ["One of the face's O has moved by 0.8 Å under the layer, and the values include that change of the face."]}}, {"molecules_per_nm²": 2.53, "area_per_molecule_Å²": 39.6, "molecules_in_the_cell": 2, "k_points": "2×3", "energy_of_the_equation_per_molecule_eV": {"rev-vdW-DF2": -4.07, "r²SCAN+rVV10": -4.57, "optB88-vdW": -4.38, "BEEF-vdW": -3.19}, "energy_per_area_in_rev-vdW-DF2_eV_per_nm²": -10.3, "change_of_work_function_eV": {"rev-vdW-DF2": -2.16, "r²SCAN+rVV10": -2.17, "optB88-vdW": -2.17, "BEEF-vdW": -2.1}, "tilt_of_each_tail_degrees": [55, 80], "thickness_Å": 4.5, "each_molecule's_bonds_to_the_face_Å": ["O–Hf 2.11, O–Hf 2.17, O–Hf 2.34, O–Hf 2.34", "O–Hf 2.21, O–Hf 2.23, O–Hf 2.28, O–Hf 2.31"], "packings_relaxed_with_the_potential": 463, "DFT's_other_packings_above_it_eV_per_molecule": [0.05], "notes_on_the_results": {"doubts": ["Protons moved as it relaxed. In each cell the molecules have given 4 to the face, where by the equation they give 2. The values are of the relaxed structure.", "One of the face's O has moved by 2.7 Å under the layer, and the values include that change of the face."]}}], "between_the_densities": {"molecules_per_nm²_with_the_lowest_energy_per_molecule": {"rev-vdW-DF2": 2.53, "r²SCAN+rVV10": 2.53, "optB88-vdW": 2.53, "BEEF-vdW": 2.53}, "one_density_is_within_0.05_eV_of_the_lowest_in_every_method": true, "energy_of_each_added_molecule_eV": {"from 2.53 to 3.79 per nm²": {"rev-vdW-DF2": -2.8, "r²SCAN+rVV10": -2.9, "optB88-vdW": -3.2, "BEEF-vdW": -2.0}}, "note": "An added molecule's energy is a small difference between two layers, which magnifies their errors several times."}, "structure_of_one_layer": {"molecules_per_nm²": 3.79, "cell_Å": [[10.179, 0.0, 0.0], [0.0, 5.184, 0.0], [0.0, 0.0, 36.0]], "atoms_Å": ["O 4.04 3.69 1.00 held", "O 1.29 1.03 1.26 held", "Hf 2.81 4.95 1.89 held", "Hf 0.11 2.40 2.10 held", "O 1.55 3.67 2.67 held", "O 3.63 1.30 3.00 held", "O 3.93 3.97 3.58", "O 0.87 1.60 4.00", "Hf 2.48 2.81 4.47", "Hf 4.75 0.22 4.83", "O 1.24 4.18 5.29", "O 3.18 1.30 5.74", "O 3.60 3.85 6.16", "O 0.44 0.97 6.68", "Hf 2.08 4.96 7.11", "Hf 4.31 2.38 7.47", "O 0.84 3.57 7.94", "O 2.75 1.33 8.37", "O 3.19 3.96 8.79", "O 5.09 1.58 9.32", "Hf 1.66 2.74 9.73", "Hf 3.97 0.15 10.16", "O 0.51 4.18 10.63", "O 2.16 0.98 10.86", "O 9.13 3.69 1.00 held", "O 6.38 1.03 1.26 held", "Hf 7.90 4.95 1.89 held", "Hf 5.20 2.40 2.10 held", "O 6.64 3.67 2.67 held", "O 8.72 1.30 3.00 held", "O 9.02 3.97 3.57", "O 5.96 1.60 4.00", "Hf 7.56 2.81 4.47", "Hf 9.84 0.22 4.83", "O 6.33 4.18 5.29", "O 8.27 1.30 5.74", "O 8.69 3.85 6.16", "O 5.53 0.97 6.68", "Hf 7.16 4.96 7.11", "Hf 9.40 2.38 7.47", "O 5.93 3.57 7.94", "O 7.84 1.33 8.37", "O 8.28 3.96 8.79", "O 0.00 1.58 9.32", "Hf 6.75 2.74 9.73", "Hf 9.06 0.15 10.16", "O 5.60 4.18 10.63", "O 7.25 0.98 10.86", "O 9.56 1.30 11.95", "P 8.87 2.57 12.46", "O 8.15 3.41 11.33", "O 9.95 3.55 13.09", "C 7.69 2.25 13.76", "C 8.15 1.44 14.95", "C 7.41 0.32 15.33", "C 7.76 -0.41 16.47", "C 8.85 -0.02 17.24", "C 9.59 1.11 16.87", "C 9.25 1.83 15.73", "H 10.47 3.94 12.30", "H 6.84 1.75 13.26", "H 7.34 3.25 14.08", "H 6.53 0.03 14.75", "H 7.17 -1.29 16.76", "H 9.13 -0.59 18.14", "H 10.45 1.42 17.47", "H 9.83 2.72 15.45", "O 4.47 1.30 11.95", "P 3.79 2.58 12.46", "O 3.06 3.41 11.34", "O 4.87 3.55 13.09", "C 2.60 2.26 13.77", "C 3.07 1.44 14.95", "C 2.32 0.32 15.34", "C 2.67 -0.41 16.48", "C 3.77 -0.02 17.25", "C 4.51 1.10 16.87", "C 4.17 1.83 15.73", "H 5.38 3.94 12.30", "H 1.75 1.76 13.27", "H 2.26 3.25 14.09", "H 1.43 0.04 14.76", "H 2.07 -1.28 16.77", "H 4.04 -0.59 18.14", "H 5.38 1.40 17.46", "H 4.75 2.71 15.45", "H 1.46 0.24 10.88", "H 6.55 5.42 10.88"]}, "run_times": ["rev-vdW-DF2 relaxation of a molecule in VASP, with the learned potential PET-MAD-S choosing the steps, 4 runs (20 atoms): 367 to 584 s each on 32 vCPUs (AMD EPYC).", "single points of a molecule in VASP, in rev-vdW-DF2, optB88-vdW, BEEF-vdW (20 atoms): 721 s on 32 vCPUs (AMD EPYC).", "single points of a molecule in VASP, in r²SCAN+rVV10 (20 atoms): 303 s on 32 vCPUs (AMD EPYC).", "search over packings with the learned potential PET-MAD-S and D3, 22 runs (74 to 112 atoms): 553 to 2,235 s each on 32 vCPUs (AMD EPYC, Intel Xeon).", "rev-vdW-DF2 relaxation in VASP, with the learned potential PET-MAD-S choosing the steps, 8 runs (72 to 112 atoms): 368 to 2,359 s each on 32 vCPUs (AMD EPYC, Intel Xeon).", "rev-vdW-DF2 relaxation in VASP, with the learned potential PET-MAD-S choosing the steps, 4 runs (48 atoms): 321 to 856 s each on 16 vCPUs (AMD EPYC).", "single points in VASP, in rev-vdW-DF2, optB88-vdW, BEEF-vdW, 3 runs (72 to 112 atoms): 376 to 1,043 s each on 32 vCPUs (AMD EPYC, Intel Xeon).", "single points in VASP, in r²SCAN+rVV10, 4 runs (48 to 112 atoms): 716 to 2,268 s each on 32 vCPUs (AMD EPYC).", "single points in VASP, in rev-vdW-DF2, with spin, 2 runs (88 to 112 atoms): 319 to 754 s each on 32 vCPUs (AMD EPYC, Intel Xeon).", "single points in VASP, in rev-vdW-DF2, optB88-vdW, BEEF-vdW (48 atoms): 523 s on 16 vCPUs (AMD EPYC)."]}